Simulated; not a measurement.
{"material": "Pca2₁ ZrO₂(210) on R-3c CaCO₃(10-11)", "family": "junctions of semiconductors and insulators", "design": {"substrate": "CaCO3", "film": "ZrO2 Pca2_1", "fit": 1}, "method": "One abrupt interface between two stoichiometric slabs in vacuum, at 0 K, with the film strained to the substrate. Indices are on the axes of each space group's standard setting. Each crystal was relaxed beforehand in r²SCAN+rVV10 in VASP. The learned potential PET-MAD ranked its faces and endings, and with D3 chose the arrangement, and but for magnetic metals and some other magnets set the film's thinning and inner displacements and each slab's far face, which DFT holds as they are. r²SCAN+rVV10 in our DFT code (PAW, 480 eV, dipole correction) relaxed up to 6 Å on each side of the interface, and the same atoms of each slab alone, for up to three pairs of endings. The values are those of the pair with the highest work of separation less the cost of its two cuts, which is the potential's less what the bare slabs gain in DFT. Band edges are those of the unstrained bulk crystals in HSE06, plus any spin–orbit shift from r²SCAN in VASP, lined up by the atoms' potentials in each slab's middle, and followed to the interface along any field there.", "check_against_measurements": {"summary": "The valence offsets were compared with published measurements on 103 pairs, whatever face was measured, and the conduction offsets on 40, many of them derived from measured gaps. They were 0.91 and 0.93 eV off (root mean square). Half of the valence offsets were within 0.38 eV, but 19 missed by over 1 eV, and the worst by 3.9 eV. Sorted afterwards, those with a face that is said to be made neutral by a partly filled plane, or with a warning of a field, did no better than predicting no change, and those with a gap of over 6 eV were about 1.2 eV off. The work and the dipole are unchecked. About a fifth of the library was added after this comparison: most of its magnets, ordered alloys and semimetals, every crystal of over 24 atoms, and those with Pr, Nd or a noble gas.", "properties": {"valence offset": {"bar": "missed, with a mean error in a change of 0.92 eV, against a bar of 0.35 and 1.76 for predicting no change", "least_change_taken_as_resolved": "0.95 eV"}, "conduction offset": {"bar": "missed, with a mean error in a change of 0.70 eV, against a bar of 0.35 and 1.42 for predicting no change", "least_change_taken_as_resolved": "0.95 eV"}}}, "known_limit": "Our DFT code often warns that a k-mesh, which is shifted off Γ, lacks the crystal's symmetry. For 107 bulk crystals with that warning, the HSE06 gaps were within 0.1 eV of VASP's. Its effect on the slabs is untested.", "warnings": ["Nothing tests how far the two crystals would react in time, or whether this interface could be grown. Other faces, endings or oxygen contents can give very different values."], "caution": "Some of these results are doubtful; see the notes after them.", "substrate": {"formula": "CaCO3", "space_group": "R-3c", "lattice_lengths_A": [5.006, 5.006, 16.782], "face": "(10-11)", "cells_in_the_ending": 2, "outer_planes_before_relaxing": "CaO₂, C₂O₂ at 1.1 Å, Ca₂O₄ at 2.1 Å", "on_the_relaxed_bare_face": "each element's outermost atom lies at a depth of 0.0 Å for O, 0.3 Å for Ca and 0.9 Å for C", "hse06_gap_eV": 7.13, "r2scan_rvv10_gap_without_spin_orbit_coupling_eV": 5.76, "spin_orbit_coupling_included": false, "bare_ionisation_energy_eV": 7.21, "bare_electron_affinity_eV": 0.08}, "film": {"formula": "ZrO2", "space_group": "Pca2_1", "lattice_lengths_A": [5.272, 5.064, 5.085], "face": "(210)", "cells_in_the_ending": 1, "outer_planes_before_relaxing": "ZrO, ZrO at 0.3 Å, O₃ at 0.7 Å, O₂ at 1.1 Å", "on_the_relaxed_bare_face": "each element's outermost atom lies at a depth of 0.0 Å for O and 0.6 Å for Zr", "note": "The lattice lengths are the unstrained crystal's, and the bare levels the strained film's.", "hse06_gap_eV": 5.5, "r2scan_rvv10_gap_without_spin_orbit_coupling_eV": 4.39, "spin_orbit_coupling_included": true, "bare_ionisation_energy_eV": 7.53, "bare_electron_affinity_eV": 2.03}, "fit": "1 cell of ZrO₂(210) on 2 of CaCO₃(10-11), with [001] along [1-210], in 57.9 Å² and 186 atoms; the film is strained by +1.2% and −1.6% in the plane and +0.3% along its normal", "values": {"valence_offset_eV": 0.06, "conduction_offset_eV": -1.57, "work_of_separation_J_per_m2": 1.42, "shortest_distance_across_A": 2.24, "interface_dipole_eV": 0.38, "alignment": "between types I and II, as the two valence edges are nearly level"}, "standard_errors": {}, "definitions": {"valence_offset_eV": "The film's valence edge less the substrate's.", "conduction_offset_eV": "The film's conduction edge less the substrate's.", "work_of_separation_J_per_m2": "The energy to part the interface into two relaxed slabs, with the film still strained.", "shortest_distance_across_A": "The shortest distance between an atom of the substrate and one of the film.", "interface_dipole_eV": "How far joining raises the film's levels against the substrate's, from where a common vacuum level puts them."}, "search": ["the learned potential PET-MAD, with D3's dispersion, relaxed 32 placings, and has a work of separation of 1.45 J/m² for this one", "CaCO₃(10-11) is made neutral by a partly filled outer plane, and ends, before relaxing and in 2 cells of its face, in CaO₂, C₂O₂ at 1.1 Å, Ca₂O₄ at 2.1 Å", "ZrO₂ ends, before relaxing and in one cell of its face, in ZrO, ZrO at 0.3 Å, O₃ at 0.7 Å, O₂ at 1.1 Å"], "other_endings": [], "bonding": "shortest distance across 2.24 Å (O–Ca, the film's atom first); contacts within 1.17 times their covalent radii and 0.7 Å of both atoms' shortest: O–Ca 5.2 per nm² at 2.24–2.36 Å, Zr–O 6.9 per nm² at 2.29–2.42 Å, Zr–C 3.5 per nm² at 2.69–2.71 Å", "structure": {"cell_A": [[5.006, 0.0, 0.0], [0.0, 11.555, 0.0], [0.0, 0.0, 51.2]], "symbols": "O O Ca C O C O O O Ca Ca O O C O C O O O Ca Ca O O C O C O O O Ca Ca O O C O C O O O Ca Ca O O C O C O O O Ca Ca O O C O C O O O Ca Ca O O C O C O O O Ca Ca O O C O C O O O Ca Ca O O C O C O Ca O O O Zr Zr O O O O O O Zr Zr O O Zr Zr O O O O O O Zr Zr O O Zr Zr O O O O O O Zr Zr O O Zr Zr O O O O O O Zr Zr O O Zr Zr O O O O O O Zr Zr O O Zr Zr O O O O O O Zr Zr O O Zr Zr O O O O O O Zr Zr O O Zr Zr O O O O O O Zr Zr O", "substrate_atoms": 90, "positions_from_the_learned_potential_A": [[2.78, 4.42, 6.69], [0.81, 1.59, 7.0], [0.01, 3.71, 6.99], [2.39, 5.28, 7.56], [1.15, 5.64, 7.56], [5.0, 0.75, 7.58], [3.83, 0.6, 7.17], [4.02, 3.01, 8.92], [1.85, 8.54, 8.7], [4.97, 7.3, 8.73], [2.39, 1.37, 8.69], [3.21, 5.73, 8.46], [0.44, 0.13, 8.64], [4.9, 3.31, 9.8], [1.14, 3.31, 9.49], [2.48, 8.92, 9.72], [3.78, 8.97, 9.72], [0.69, 6.37, 10.72], [3.18, 0.58, 10.73], [2.49, 4.88, 10.71], [0.0, 10.66, 10.7], [4.51, 3.66, 10.97], [1.87, 9.27, 10.8], [0.02, 6.6, 11.8], [3.74, 6.59, 11.77], [2.52, 0.84, 11.8], [1.24, 0.86, 11.76], [1.86, 3.96, 12.82], [4.36, 9.74, 12.82], [2.5, 8.3, 12.86], [5.01, 2.52, 12.86], [0.65, 6.87, 12.89], [3.15, 1.09, 12.89], [2.5, 4.24, 13.9], [3.79, 4.24, 13.9], [5.01, 10.02, 13.9], [1.29, 10.02, 13.9], [3.15, 7.39, 14.92], [0.65, 1.61, 14.92], [5.01, 5.96, 14.95], [2.5, 0.18, 14.95], [1.86, 4.52, 14.99], [4.36, 10.3, 14.99], [2.5, 7.67, 16.0], [1.21, 7.67, 16.0], [5.01, 1.89, 16.0], [3.72, 1.89, 16.0], [4.36, 5.04, 17.02], [1.86, 10.82, 17.02], [5.01, 9.39, 17.05], [2.5, 3.61, 17.05], [3.15, 7.95, 17.09], [0.65, 2.17, 17.09], [5.01, 5.32, 18.1], [1.29, 5.32, 18.1], [2.5, 11.1, 18.1], [3.79, 11.1, 18.1], [0.65, 8.48, 19.12], [3.15, 2.7, 19.12], [2.5, 7.04, 19.15], [5.01, 1.26, 19.15], [4.36, 5.6, 19.18], [1.86, 11.38, 19.18], [0.02, 8.68, 20.23], [3.75, 8.7, 20.24], [2.47, 2.92, 20.2], [1.19, 2.98, 20.12], [2.1, 5.94, 21.23], [4.46, 0.14, 21.11], [2.48, 10.46, 21.26], [4.95, 4.62, 21.15], [0.7, 8.84, 21.31], [3.07, 3.09, 21.31], [2.59, 6.19, 22.39], [3.86, 6.17, 22.6], [4.91, 0.42, 22.29], [1.19, 0.47, 22.45], [3.2, 9.18, 23.08], [0.3, 3.29, 22.92], [0.21, 8.04, 23.47], [2.43, 2.08, 23.5], [1.81, 6.42, 23.38], [4.12, 0.62, 23.25], [2.81, 9.04, 24.27], [1.71, 9.52, 24.71], [0.14, 3.59, 24.13], [4.02, 3.49, 24.76], [2.6, 5.7, 25.48], [3.53, 8.35, 25.12], [1.17, 3.91, 24.83], [3.54, 10.6, 44.51], [4.7, 9.25, 43.69], [2.81, 3.41, 43.85], [3.8, 4.98, 44.51], [4.0, 1.79, 43.72], [1.55, 1.67, 43.52], [3.58, 7.61, 43.54], [1.06, 7.56, 43.43], [1.08, 4.17, 43.12], [4.92, 5.92, 43.1], [2.78, 0.15, 42.99], [1.07, 10.43, 42.79], [3.59, 3.68, 42.02], [0.25, 2.28, 42.09], [2.46, 7.86, 41.82], [3.61, 9.76, 41.97], [3.79, 6.23, 41.41], [1.3, 6.16, 41.18], [3.97, 0.76, 41.29], [1.47, 0.7, 41.08], [0.82, 8.65, 40.77], [0.23, 10.6, 40.75], [2.61, 4.64, 40.45], [0.91, 3.42, 40.47], [3.3, 8.07, 39.74], [0.09, 6.94, 39.66], [2.68, 0.98, 39.4], [3.37, 2.9, 39.39], [3.91, 10.8, 39.09], [1.41, 10.7, 38.92], [3.91, 5.35, 38.92], [1.4, 5.26, 38.74], [0.84, 1.6, 38.46], [0.16, 3.53, 38.43], [2.66, 9.16, 38.15], [0.85, 8.02, 38.13], [3.35, 1.02, 37.36], [0.16, 11.43, 37.34], [2.67, 5.51, 37.05], [3.35, 7.44, 37.02], [3.91, 3.79, 36.75], [1.41, 3.7, 36.57], [3.91, 9.89, 36.57], [1.4, 9.8, 36.4], [0.84, 6.15, 36.12], [0.16, 8.08, 36.09], [2.66, 2.15, 35.8], [0.85, 1.01, 35.79], [3.35, 5.57, 35.01], [0.16, 4.42, 34.99], [2.67, 10.06, 34.71], [3.35, 0.43, 34.68], [3.91, 8.33, 34.4], [1.41, 8.24, 34.23], [3.91, 2.88, 34.23], [1.4, 2.79, 34.05], [0.84, 10.69, 33.77], [0.16, 1.07, 33.74], [2.66, 6.7, 33.46], [0.85, 5.56, 33.44], [3.35, 10.11, 32.67], [0.16, 8.97, 32.65], [2.67, 3.05, 32.37], [3.35, 4.98, 32.34], [3.91, 1.32, 32.06], [1.41, 1.23, 31.88], [3.91, 7.43, 31.88], [1.4, 7.35, 31.69], [0.87, 3.68, 31.4], [0.18, 5.6, 31.41], [2.6, 11.21, 31.13], [0.81, 10.06, 31.06], [3.42, 3.15, 30.34], [0.13, 1.95, 30.33], [2.7, 7.57, 30.02], [3.33, 9.49, 30.03], [3.96, 5.89, 29.72], [1.45, 5.8, 29.57], [3.82, 0.43, 29.61], [1.3, 0.34, 29.4], [1.06, 8.36, 28.77], [4.99, 10.27, 28.98], [2.76, 4.26, 28.75], [1.09, 2.87, 28.73], [3.49, 7.68, 27.95], [0.25, 6.48, 27.93], [2.42, 0.67, 27.71], [3.6, 2.43, 27.67], [3.55, 10.56, 27.4], [1.08, 10.54, 27.27], [4.0, 4.98, 27.23], [1.47, 4.83, 27.21], [1.36, 1.58, 26.24], [0.29, 3.17, 26.81], [2.21, 8.94, 26.9], [1.07, 7.3, 26.26]], "relaxed_positions_A": [[2.78, 4.42, 6.69], [0.81, 1.59, 7.0], [0.01, 3.71, 6.99], [2.39, 5.28, 7.56], [1.15, 5.64, 7.56], [5.0, 0.75, 7.58], [3.83, 0.6, 7.17], [4.02, 3.01, 8.92], [1.85, 8.54, 8.7], [4.97, 7.3, 8.73], [2.39, 1.37, 8.69], [3.21, 5.73, 8.46], [0.44, 0.13, 8.64], [4.9, 3.31, 9.8], [1.14, 3.31, 9.49], [2.48, 8.92, 9.72], [3.78, 8.97, 9.72], [0.69, 6.37, 10.72], [3.18, 0.58, 10.73], [2.49, 4.88, 10.71], [0.0, 10.66, 10.7], [4.51, 3.66, 10.97], [1.87, 9.27, 10.8], [0.02, 6.6, 11.8], [3.74, 6.59, 11.77], [2.52, 0.84, 11.8], [1.24, 0.86, 11.76], [1.86, 3.96, 12.82], [4.36, 9.74, 12.82], [2.5, 8.3, 12.86], [5.01, 2.52, 12.86], [0.65, 6.87, 12.89], [3.15, 1.09, 12.89], [2.5, 4.24, 13.9], [3.79, 4.24, 13.9], [5.01, 10.02, 13.9], [1.29, 10.02, 13.9], [3.15, 7.39, 14.92], [0.65, 1.61, 14.92], [5.01, 5.96, 14.95], [2.5, 0.18, 14.95], [1.86, 4.52, 14.99], [4.36, 10.3, 14.99], [2.5, 7.67, 16.0], [1.21, 7.67, 16.0], [5.01, 1.89, 16.0], [3.72, 1.89, 16.0], [4.36, 5.04, 17.02], [1.86, 10.82, 17.02], [5.01, 9.39, 17.05], [2.5, 3.61, 17.05], [3.15, 7.95, 17.09], [0.65, 2.17, 17.09], [5.01, 5.32, 18.1], [1.29, 5.32, 18.1], [2.5, 11.1, 18.1], [3.79, 11.1, 18.1], [0.65, 8.48, 19.12], [3.15, 2.7, 19.12], [2.5, 7.04, 19.15], [5.01, 1.26, 19.15], [4.36, 5.6, 19.18], [1.86, 11.38, 19.18], [0.02, 8.67, 20.23], [3.74, 8.69, 20.24], [2.47, 2.92, 20.19], [1.19, 2.98, 20.12], [2.12, 5.93, 21.23], [4.46, 0.13, 21.11], [2.48, 10.46, 21.25], [4.94, 4.62, 21.15], [0.7, 8.83, 21.32], [3.07, 3.09, 21.31], [2.58, 6.17, 22.4], [3.85, 6.14, 22.65], [4.92, 0.41, 22.29], [1.19, 0.46, 22.45], [3.18, 9.16, 23.08], [0.3, 3.26, 22.91], [0.19, 8.04, 23.46], [2.44, 2.09, 23.47], [1.77, 6.4, 23.37], [4.12, 0.6, 23.25], [2.8, 9.04, 24.27], [1.7, 9.52, 24.72], [0.14, 3.58, 24.11], [4.02, 3.49, 24.75], [2.61, 5.7, 25.45], [3.53, 8.34, 25.12], [1.18, 3.91, 24.82], [3.54, 10.6, 44.5], [4.7, 9.25, 43.68], [2.81, 3.42, 43.84], [3.8, 4.98, 44.5], [4.0, 1.79, 43.71], [1.55, 1.67, 43.52], [3.58, 7.61, 43.53], [1.06, 7.56, 43.42], [1.08, 4.17, 43.12], [4.92, 5.92, 43.09], [2.78, 0.15, 42.98], [1.07, 10.43, 42.79], [3.59, 3.68, 42.01], [0.25, 2.28, 42.08], [2.46, 7.86, 41.82], [3.61, 9.76, 41.97], [3.79, 6.24, 41.4], [1.3, 6.16, 41.17], [3.97, 0.76, 41.28], [1.47, 0.7, 41.07], [0.83, 8.65, 40.76], [0.23, 10.6, 40.74], [2.61, 4.64, 40.44], [0.91, 3.42, 40.46], [3.31, 8.07, 39.73], [0.09, 6.94, 39.65], [2.68, 0.99, 39.39], [3.37, 2.9, 39.38], [3.91, 10.8, 39.08], [1.41, 10.71, 38.91], [3.91, 5.35, 38.91], [1.4, 5.26, 38.73], [0.84, 1.6, 38.45], [0.16, 3.53, 38.43], [2.66, 9.16, 38.14], [0.85, 8.02, 38.12], [3.35, 1.02, 37.35], [0.16, 11.43, 37.33], [2.67, 5.51, 37.05], [3.35, 7.44, 37.02], [3.91, 3.79, 36.74], [1.41, 3.7, 36.56], [3.91, 9.89, 36.56], [1.4, 9.8, 36.39], [0.84, 6.15, 36.11], [0.16, 8.08, 36.08], [2.66, 2.16, 35.8], [0.85, 1.02, 35.78], [3.35, 5.57, 35.0], [0.16, 4.42, 34.99], [2.67, 10.06, 34.7], [3.35, 0.43, 34.67], [3.91, 8.33, 34.39], [1.41, 8.24, 34.22], [3.91, 2.89, 34.22], [1.4, 2.8, 34.05], [0.84, 10.69, 33.77], [0.16, 1.07, 33.74], [2.66, 6.7, 33.45], [0.85, 5.56, 33.43], [3.35, 10.11, 32.66], [0.16, 8.97, 32.64], [2.67, 3.05, 32.36], [3.35, 4.98, 32.33], [3.91, 1.32, 32.05], [1.41, 1.23, 31.88], [3.91, 7.43, 31.88], [1.4, 7.35, 31.67], [0.87, 3.68, 31.39], [0.18, 5.6, 31.4], [2.6, 11.2, 31.12], [0.8, 10.05, 31.05], [3.42, 3.15, 30.33], [0.13, 1.94, 30.32], [2.71, 7.56, 30.01], [3.32, 9.48, 30.01], [3.97, 5.89, 29.71], [1.46, 5.8, 29.56], [3.82, 0.43, 29.61], [1.3, 0.33, 29.4], [1.07, 8.35, 28.76], [4.98, 10.26, 28.96], [2.76, 4.25, 28.73], [1.09, 2.86, 28.71], [3.5, 7.69, 27.94], [0.25, 6.47, 27.92], [2.41, 0.67, 27.7], [3.6, 2.43, 27.66], [3.54, 10.57, 27.39], [1.07, 10.54, 27.26], [4.01, 4.98, 27.22], [1.48, 4.83, 27.19], [1.37, 1.59, 26.23], [0.29, 3.17, 26.79], [2.2, 8.94, 26.9], [1.08, 7.29, 26.25]], "largest_force_eV_per_A": 0.047}, "notes_on_the_results": {"warnings": ["CaCO₃'s bare levels, and so the dipole, are those of its partly filled plane, and may be far from a real surface's. So may the line-up, where the crystals hardly bond.", "The joined cell has rearranged, moving an atom of O in CaCO₃ by 1.9 Å, and another search could end elsewhere.", "Alone, the slab of CaCO₃ has rearranged, moving an atom of O by 2.2 Å, much as in the joined cell. Its bare levels are that slab's, and the work is measured against it."]}, "run_times": ["structure search with the learned potential PET-MAD and D3 (186 atoms): 556 s on 16 vCPUs (Intel Xeon).", "r²SCAN+rVV10 potentials and edges of a bulk crystal in our DFT code, 2 runs (10 to 12 atoms): 8 to 12 s each on 16 vCPUs (Intel Xeon).", "HSE06 band edges of a bulk crystal in our DFT code, 2 runs (10 to 12 atoms): 6 to 8 s each on 16 vCPUs (AMD EPYC).", "r²SCAN+rVV10 relaxation of a slab in our DFT code, 3 runs (90 to 186 atoms): 113 to 705 s each on 16 vCPUs (Intel Xeon).", "r²SCAN+rVV10 single point of a slab in our DFT code, 3 runs (90 to 186 atoms): 59 to 117 s each on 16 vCPUs (Intel Xeon)."]}